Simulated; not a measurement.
{"formula": "CaWB3", "space_group": "P2_1/m", "property": "plasma frequency and Fermi velocity", "method": {"name": "r²SCAN", "program": "The DFT code and BoltzTraP2 26.3.1", "known_error": "In our tests on 28 metals, its plasma frequencies missed the measured ones by 13% in the median and were mostly too high, most of all in the magnets Fe and FeSn, at 1.7 and 2.6 times the measured."}, "notes": ["BoltzTraP2 interpolated the bands from 3435 irreducible k-points. The sums over the Fermi surface are at 300 K, without spin–orbit coupling. The plasma frequency is Drude's, unscreened. All electrons are taken to have one mean free path λ, which isn't calculated. Correlations that make electrons heavier are left out."], "values": {"plasma_frequency_eV": 3.5, "rms_fermi_velocity_1e5_m_per_s": 4.75, "resistivity_times_mean_free_path_1e-16_ohm_m2": 20.0, "lowest_plasma_frequency_eV": 2.83, "highest_plasma_frequency_eV": 4.07, "resistivity_times_mean_free_path_along_best_axis_1e-16_ohm_m2": 14.6, "resistivity_times_mean_free_path_along_worst_axis_1e-16_ohm_m2": 31.7}, "structure": {"cell": {"a": 5.491, "b": 3.09, "c": 6.927, "beta": 103.09}, "sites": [["Ca", "2e", 0.1682, 0.25, 0.2053], ["W", "2e", 0.3158, 0.25, 0.716], ["B", "2e", 0.5691, 0.25, 0.0331], ["B", "2e", 0.5887, 0.25, 0.5097], ["B", "2e", 0.9171, 0.25, 0.5099]], "relaxed_in": "r²SCAN", "starting_structure": "a guess, made by putting other elements into another crystal's structure, and relaxing or resizing it with learned potentials"}, "ground_state": {"method": "r²SCAN", "program": "dft", "energy_above_hull_meV_per_atom": 0, "magnetic_order": "none"}, "notes_on_the_results": {"notes": ["The plasma frequency is 4.07 eV along b, 3.49 at 4° from a and 2.83 at 4° from the normal to the ab plane, with a root mean square of 3.50. On their own k-mesh, these sums have 0.24 states per eV and atom at the Fermi level.", "The resistivity times λ is 14.6 × 10⁻¹⁶ Ω m² along b, 20.2 at 6° from the normal to the bc plane and 31.7 at 6° from c, with a harmonic mean of 20.0."]}, "run_times": {"this_property": ["r²SCAN single point with band energies, 8 runs (10 atoms, 360 k-points): from 9 s (bands at 171 k-points) to 20 s (bands at 1,718 k-points) on 16 vCPUs (AMD EPYC), summing to 1.9 min.", "BoltzTraP2, band interpolation and Boltzmann transport, 3 runs (10 atoms): from 5 s (4 bands, 171 irreducible k-points) to 9 s (3 bands, 1,280 irreducible k-points) on 4 vCPUs (AMD EPYC), summing to 20 s.", "BoltzTraP2, band interpolation and Boltzmann transport (10 atoms, 4 bands, 3,435 irreducible k-points): 39 s on 32 vCPUs (AMD EPYC).", "Together these used 53 vCPU-minutes."]}}